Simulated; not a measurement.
{"property": "local vibrational modes of a defect", "host": "monoclinic HfO₂", "formula": "HfO2", "defect": "Nb on a site of Hf paired with Si on a site of Hf", "symbol": "Nb_Hf–Si_Hf", "charge": "-1", "space_group_of_the_host": "P2_1/c", "series": ["Local modes of Si on a site of Hf paired with another defect, in monoclinic HfO₂", "Local modes of Nb_Hf–Si_Hf in monoclinic HfO₂, by charge", "Local modes of Nb_Hf–Si_Hf(-1) across hosts"], "method": "Every value is calculated by DFT, and not measured, in the plane-wave PAW program VASP 6.6.1, and is in the meta-GGA r²SCAN unless it's under another method's name. The cell has 96 sites, on the lattice of r²SCAN in our DFT code, with one mean-value k-point, a cutoff of 500 eV and the PAW files Hf_sv_GW, Nb_sv_GW, O_GW_new and Si. Its charge has a uniform background, and its forces no correction for that. Each run began with a rough one in PBEsol, from neutral atoms, whose mismatch in charge can set off a BRMIX warning there. The form and spin that it starts from were the lowest at this charge in HSE06, in a search of many sites, shapes and spins in our DFT code, on an earlier build, in which this charge is stable for some Fermi levels. That leaves out states whose carrier spreads into the host's bands. Such a search misses a lower form in about 4% of cases. r²SCAN relaxed that start, and moved the light atom (Si#1) by ±0.02 Å along three axes. The other force constants began as the perfect supercell's in r²SCAN, with guessed springs for new bonds. Those that a local mode needs were then calculated, by further moves along it, until at least 95% of it lay along calculated moves. That analysis is by our own code. To compare methods, the screened hybrid HSE06 and the GGAs PBEsol and RPBE were each set to relax the defect in that cell, and to move one light atom there along its stiffest axis. All keep that one lattice. Each method's own would change its values. There is no dispersion term, spin–orbit coupling, temperature or zero-point expansion of the lattice.", "lab_check": "For modes of heavier atoms, r²SCAN passed a check against 45 measured lines in semiconductors, with none in an oxide. It found no mode for one. Its harmonic values of the rest were 2.0% off on average and 9% at worst, and its changes between defects in one host were 8% off, with the right sign in 269 of the 270 that were over 3%. HSE06 was about 2% off, and PBEsol and RPBE 3 to 4% too low. Over both H and heavier atoms, 45 isotope shifts were 4.6% off. Most of the measured lines were read in abstracts, reviews and tables, and no mode in a gap of the host's bands was among them.", "known_error": "In 95 defects in oxides, nitrides and other crystals with wide gaps, a cell of about twice this size changed local modes by 0.5% on average and 2.6% at most, but for one that relaxed otherwise. A 2×2×2 k-mesh changed those of about 120 defects by 0.2% on average and 3% at most. Harder PAW files at 950 eV changed 115 defects' modes by 0.5% on average and 7% at most. Moving every atom changed three defects' by at most 0.2%. A mode near a band's edge can count as local in one cell and not in another, and one can be missed if it's weakly localised, above all in a gap, or if it lies mostly on a displaced neighbour. Under 1,000 cm⁻¹ HSE06's values, which come from its forces, are now and then rough. ", "definitions": "A local mode here lies outside the perfect crystal's phonon bands (over 1% above their top, or in a gap and 2.5% clear of them), and has at least 30% of its kinetic energy on the light atoms and their neighbours. The defect's other atoms may have modes of their own, which are given apart, and only where they were calculated and lie over 2% above the bands. The point group is that of the atoms within about 3 Å of the defect, to 0.05 Å. Modes that it makes degenerate are given as one, at their mean, since the cell's shape and its k-points can split them, and can lower the point group too. Wavenumbers are harmonic unless they're called anharmonic, and are for each element's commonest isotope. Whether a mode shows in infrared absorption or Raman scattering isn't calculated. A light atom's force constants and own wavenumbers are with every other atom held, along its three principal axes, and aren't lines of a spectrum. Its quartiles are those of the wavenumbers among which its kinetic energy along that axis is shared once all atoms move. Inside the host's bands these are rough, since they rest mostly on the perfect crystal's force constants, and are no sharp lines. A small v is a vacancy.", "structure_in_r²SCAN": {"shape": "One Nb lies on a 7-fold site of Hf, with 7 O at 2.10 to 2.31 Å. One Si lies 0.56 Å from a 7-fold site of Hf, with 5 O at 1.69 to 1.87 Å. Those two atoms are 3.27 Å apart.", "point_group": "C1", "atoms_Å": {"Si#1": "0.000 0.000 0.000", "O#2": "-0.558 -0.575 -1.488", "O#3": "-1.371 1.054 0.167", "O#4": "-0.704 -1.236 1.060", "O#5": "1.526 -0.978 -0.356", "O#6": "1.052 1.435 -0.560", "Nb#7": "2.802 0.495 -1.603"}, "largest_force_left_eV/Å": 0.007}, "electrons_in_r²SCAN": {"net_spin_μB": 2, "moments_in_the_atoms'_spheres_μB": {"Nb#7": 1.26}, "least_gap_within_one_spin_at_the_k_point_eV": 1.35, "energies_of_other_net_spins_above_it_unrelaxed_eV": {"0 μB, with every electron paired (opposed spins weren't tried, and may lie lower)": 0.7, "4 μB": 4.77}}, "top_of_the_host's_phonon_bands_in_r²SCAN": "820 cm⁻¹, from the force constants of a perfect cell of 144 sites. Those lack the long-range field of the longest longitudinal optical waves, which may lie higher, or in a gap. Without that field a gap among the optical bands can also close, and a mode in it then isn't listed.", "local_modes": "In r²SCAN none was found about Si#1, whose motion is shared among the host's own modes, or only weakly localised.", "light_atoms_in_r²SCAN": [{"atom": "Si#1", "neighbours_Å": {"O#2": 1.69, "O#3": 1.737, "O#4": 1.774, "O#5": 1.847, "O#6": 1.866}, "principal_axes": [{"axis": "-0.42 -0.15 -0.90", "force_constant_eV/Å²": 30.3, "own_wavenumber_cm⁻¹": 543, "quartiles_cm⁻¹": [300, 500, 700]}, {"axis": "0.74 -0.63 -0.24", "force_constant_eV/Å²": 25.7, "own_wavenumber_cm⁻¹": 500, "quartiles_cm⁻¹": [400, 450, 560]}, {"axis": "-0.53 -0.77 0.37", "force_constant_eV/Å²": 19.1, "own_wavenumber_cm⁻¹": 431, "quartiles_cm⁻¹": [330, 420, 490]}]}], "own_wavenumber_of_Si#1_along_its_stiffest_axis": {"by_method_cm⁻¹": {"r²SCAN": 543, "HSE06": 557, "PBEsol": 508, "RPBE": 502}, "methods'_range_as_%_of_their_mean": 10.5}, "bonds_by_method_Å": {"mean from Si#1 to O#2 and O#3": {"r²SCAN": 1.714, "HSE06": 1.711, "PBEsol": 1.725, "RPBE": 1.727}}, "host_crystal": {"primitive_cell_Å": ["5.1136 0.0000 -0.0068", "0.0000 5.1816 0.0000", "-0.8647 0.0000 5.2237"], "supercell_matrices": {"96 sites": [[0, 0, -2], [2, 0, 1], [-1, -2, 0]]}}, "run_times": ["r²SCAN relaxation, force constants and local modes, in VASP, in the small cell (96 atoms): 6,024 s on 32 vCPUs (AMD EPYC).", "HSE06 relaxation and displacements, in VASP, in the small cell (96 atoms): 24,527 s on 32 vCPUs (AMD EPYC).", "PBEsol relaxation and displacements, in VASP, in the small cell (96 atoms): 915 s on 32 vCPUs (AMD EPYC).", "RPBE relaxation and displacements, in VASP, in the small cell (96 atoms): 1,375 s on 32 vCPUs (AMD EPYC).", "r²SCAN single point at another spin, in VASP, in the small cell (96 atoms): 225 s on 16 vCPUs (AMD EPYC).", "r²SCAN single point at another spin, in VASP, in the small cell (96 atoms): 219 s on 32 vCPUs (AMD EPYC)."]}